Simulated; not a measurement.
{"formula": "Mn2Bi3", "space_group": "R-3c", "property": "Bader charges", "method": {"name": "r²SCAN, with Bader's analysis of the density", "program": "our DFT code", "known_error": "In our tests on over 100 crystals, our DFT code's and VASP's mean charges of an element differed by 0.01 e in the median, and by about 0.3 e at most, in perchlorates, where our DFT code's match a calculation with all the electrons."}, "notes": ["A Bader charge is not an oxidation state: in a salt it's usually smaller, and in an alloy it also counts how the atoms share the space.", "Our own script averages the atoms' charges, and gives any maximum of the density on a bond between two like atoms of a non-metal or metalloid to those atoms.", "Electrons between the atoms, as in an electride, count as an atom's unless the density has a maximum there.", "The values leave out spin–orbit coupling.", "The remaining notes are on the crystal's structure and ground state.", "r²SCAN can give a metal moments that are too large, or that the real one lacks, and can choose the wrong order.", "r²SCAN's large moments on Mn made several metals' volumes over 5% too large in our tests."], "values": {"mean_charges_e": {"Mn": 0.54, "Bi": -0.36}, "mean_basin_volumes_Å3": {"Mn": 14.9, "Bi": 34.3}}, "structure": {"cell": {"a": 7.22, "c": 17.643}, "sites": [["Mn", "12c", 0, 0, 0.1686], ["Bi", "18e", 0.3474, 0, 0.25]], "relaxed_in": "r²SCAN", "starting_structure": "a guess, made by putting other elements into a known structure and scaling its cell"}, "ground_state": {"method": "r²SCAN", "program": "our DFT code", "energy_above_hull_meV_per_atom": 111, "magnetic_order": "ferromagnetic"}, "run_times": {"this_property": ["Our DFT code, r²SCAN single point with Bader charges (10 atoms, 7×7×7 k-mesh, spin-polarised): 24 s on 16 vCPUs (AMD EPYC)."]}}